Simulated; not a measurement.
{"material": "Pnma LaBO₃(101) on P4/nmm Ba₂OTe(001)", "family": "junctions of semiconductors and insulators", "design": {"substrate": "Ba2OTe", "film": "LaBO3", "fit": 1}, "method": "One abrupt interface between two stoichiometric slabs in vacuum, at 0 K, with the film strained to the substrate. Indices are on the axes of each space group's standard setting. Each crystal was relaxed beforehand in r²SCAN+rVV10 in VASP. The learned potential PET-MAD ranked its faces and endings, and with D3 chose the arrangement, and but for magnetic metals and some other magnets set the film's thinning and inner displacements and each slab's far face, which DFT holds as they are. r²SCAN+rVV10 in our DFT code (PAW, 480 eV, dipole correction) relaxed up to 6 Å on each side of the interface, and the same atoms of each slab alone, for up to three pairs of endings. The values are those of the pair with the highest work of separation less the cost of its two cuts, which is the potential's less what the bare slabs gain in DFT. Band edges are those of the unstrained bulk crystals in HSE06, plus any spin–orbit shift from r²SCAN in VASP, lined up by the atoms' potentials in each slab's middle, and followed to the interface along any field there.", "check_against_measurements": {"summary": "The valence offsets were compared with published measurements on 103 pairs, whatever face was measured, and the conduction offsets on 40, many of them derived from measured gaps. They were 0.91 and 0.93 eV off (root mean square). Half of the valence offsets were within 0.38 eV, but 19 missed by over 1 eV, and the worst by 3.9 eV. Sorted afterwards, those with a face that is said to be made neutral by a partly filled plane, or with a warning of a field, did no better than predicting no change, and those with a gap of over 6 eV were about 1.2 eV off. The work and the dipole are unchecked. About a fifth of the library was added after this comparison: most of its magnets, ordered alloys and semimetals, every crystal of over 24 atoms, and those with Pr, Nd or a noble gas.", "properties": {"valence offset": {"bar": "missed, with a mean error in a change of 0.92 eV, against a bar of 0.35 and 1.76 for predicting no change", "least_change_taken_as_resolved": "0.95 eV"}, "conduction offset": {"bar": "missed, with a mean error in a change of 0.70 eV, against a bar of 0.35 and 1.42 for predicting no change", "least_change_taken_as_resolved": "0.95 eV"}}}, "warnings": ["Nothing tests how far the two crystals would react in time, or whether this interface could be grown. Other faces, endings or oxygen contents can give very different values."], "substrate": {"formula": "Ba2OTe", "space_group": "P4/nmm", "lattice_lengths_A": [5.042, 5.042, 9.982], "face": "(001)", "cells_in_the_ending": 1, "outer_planes_before_relaxing": "Ba, Te at 0.4 Å, O at 2.4 Å", "on_the_relaxed_bare_face": "each element's outermost atom lies at a depth of 0.0 Å for Ba, 0.3 Å for Te and 2.4 Å for O", "hse06_gap_eV": 2.42, "r2scan_rvv10_gap_without_spin_orbit_coupling_eV": 2.1, "spin_orbit_coupling_included": true, "bare_ionisation_energy_eV": 4.44, "bare_electron_affinity_eV": 2.02}, "film": {"formula": "LaBO3", "space_group": "Pnma", "lattice_lengths_A": [5.806, 5.108, 8.235], "face": "(101)", "cells_in_the_ending": 1, "outer_planes_before_relaxing": "O₂, LaB at 0.4 Å, LaO₂ at 0.9 Å, BO at 1.2 Å", "on_the_relaxed_bare_face": "each element's outermost atom lies at a depth of 0.0 Å for O, 0.3 Å for B and 0.5 Å for La", "note": "The lattice lengths are the unstrained crystal's, and the bare levels the strained film's.", "hse06_gap_eV": 6.73, "r2scan_rvv10_gap_without_spin_orbit_coupling_eV": 5.33, "spin_orbit_coupling_included": true, "bare_ionisation_energy_eV": 6.78, "bare_electron_affinity_eV": 0.04}, "fit": "1 cell of LaBO₃(101) on 2 of Ba₂OTe(001), with [010] along [100], in 50.8 Å² and 112 atoms; the film is strained by +0.1% and −1.3% in the plane and +0.8% along its normal", "values": {"valence_offset_eV": -2.66, "conduction_offset_eV": 1.66, "work_of_separation_J_per_m2": 0.94, "shortest_distance_across_A": 2.76, "interface_dipole_eV": -0.32, "alignment": "straddling (type I), with the lower conduction edge in Ba₂OTe and the higher valence edge in Ba₂OTe"}, "standard_errors": {}, "definitions": {"valence_offset_eV": "The film's valence edge less the substrate's.", "conduction_offset_eV": "The film's conduction edge less the substrate's.", "work_of_separation_J_per_m2": "The energy to part the interface into two relaxed slabs, with the film still strained.", "shortest_distance_across_A": "The shortest distance between an atom of the substrate and one of the film.", "interface_dipole_eV": "How far joining raises the film's levels against the substrate's, from where a common vacuum level puts them."}, "search": ["the learned potential PET-MAD, with D3's dispersion, relaxed 32 placings, and has a work of separation of 0.94 J/m² for this one", "Ba₂OTe ends, before relaxing and in one cell of its face, in Ba, Te at 0.4 Å, O at 2.4 Å", "LaBO₃ ends, before relaxing and in one cell of its face, in O₂, LaB at 0.4 Å, LaO₂ at 0.9 Å, BO at 1.2 Å"], "other_endings": [], "bonding": "shortest distance across 2.76 Å (O–Ba, the film's atom first); contacts within 1.17 times their covalent radii and 0.7 Å of both atoms' shortest: O–Ba 7.9 per nm² at 2.76–2.90 Å, B–Ba 2.0 per nm² at 3.00 Å, La–Te 3.9 per nm² at 3.21–3.56 Å", "structure": {"cell_A": [[5.042, 0.0, 0.0], [0.0, 10.083, 0.0], [0.0, 0.0, 50.4]], "symbols": "Ba Te O Ba Ba O Te Ba Ba Te O Ba Ba O Te Ba Ba Te O Ba Ba O Te Ba Ba Te O Ba Ba O Te Ba O O La B O O La O B O O B O La O O B La O O O O La B O O La O B O O B O La O O B La O O O O La B O O La O B O O B O La O O B La O O O O La B O O La O B O O B O La O O B La O O", "substrate_atoms": 32, "positions_from_the_learned_potential_A": [[0.0, 2.52, 6.78], [2.52, 0.0, 7.1], [0.0, 2.53, 9.16], [5.04, 10.08, 10.06], [2.51, 2.52, 10.06], [2.52, 0.0, 10.94], [0.0, 2.52, 13.03], [2.52, 0.0, 13.38], [0.0, 2.52, 16.69], [2.52, 0.0, 17.05], [0.0, 2.52, 19.13], [5.04, 0.0, 19.92], [2.52, 2.54, 20.01], [2.52, 10.03, 20.77], [5.04, 2.49, 22.75], [2.52, 9.94, 23.21], [0.0, 7.57, 6.78], [2.52, 5.04, 7.1], [0.0, 7.57, 9.16], [5.04, 5.04, 10.06], [2.51, 7.56, 10.06], [2.52, 5.04, 10.94], [0.0, 7.56, 13.03], [2.52, 5.04, 13.38], [0.0, 7.56, 16.69], [2.52, 5.04, 17.05], [0.0, 7.56, 19.13], [5.04, 5.03, 20.12], [2.52, 7.5, 20.0], [2.52, 5.04, 21.01], [0.0, 7.49, 23.19], [2.52, 5.01, 23.58], [1.22, 3.94, 43.62], [3.83, 3.94, 43.61], [2.53, 1.82, 43.13], [0.01, 3.44, 43.27], [1.35, 9.77, 42.78], [3.7, 9.77, 42.77], [2.53, 5.59, 42.48], [0.01, 2.26, 42.51], [2.53, 9.12, 42.54], [0.01, 6.28, 41.92], [2.53, 7.9, 41.86], [0.01, 5.26, 41.02], [2.53, 1.96, 40.83], [0.0, 8.62, 41.09], [1.19, 4.68, 40.61], [3.87, 4.69, 40.6], [2.53, 0.76, 40.15], [0.01, 2.38, 40.08], [1.35, 0.21, 39.75], [3.71, 0.21, 39.75], [1.19, 7.34, 38.95], [3.86, 7.34, 38.95], [2.53, 5.21, 38.57], [0.0, 6.8, 38.51], [1.34, 2.9, 38.09], [3.71, 2.9, 38.09], [2.53, 9.08, 37.78], [0.0, 5.66, 37.76], [2.53, 2.32, 37.7], [0.01, 9.66, 37.1], [2.53, 1.28, 36.82], [0.01, 8.61, 36.21], [2.52, 5.28, 36.15], [0.0, 1.85, 36.14], [1.19, 8.04, 35.83], [3.86, 8.04, 35.82], [2.53, 4.13, 35.4], [0.0, 5.75, 35.33], [1.34, 3.59, 34.97], [3.71, 3.59, 34.97], [1.19, 0.61, 34.16], [3.86, 0.61, 34.16], [2.53, 8.53, 33.8], [0.0, 0.07, 33.72], [1.34, 6.25, 33.3], [3.71, 6.24, 33.31], [2.53, 2.35, 32.99], [0.0, 9.01, 32.98], [2.53, 5.67, 32.92], [0.01, 2.92, 32.31], [2.53, 4.63, 32.03], [0.01, 1.88, 31.43], [2.52, 8.62, 31.36], [0.0, 5.2, 31.35], [1.19, 1.3, 31.04], [3.86, 1.3, 31.04], [2.52, 7.48, 30.6], [0.0, 9.07, 30.56], [1.34, 6.94, 30.15], [3.7, 6.94, 30.16], [1.19, 4.01, 29.34], [3.86, 4.01, 29.33], [2.53, 1.8, 29.09], [0.01, 3.44, 28.96], [1.35, 9.58, 28.51], [3.7, 9.58, 28.51], [2.52, 5.68, 28.05], [0.01, 2.22, 28.34], [2.52, 9.02, 28.1], [0.0, 6.35, 27.33], [2.52, 7.99, 27.18], [0.0, 5.29, 26.45], [2.53, 2.1, 26.67], [0.0, 8.64, 26.6], [1.18, 4.69, 26.11], [3.86, 4.7, 26.1], [2.52, 0.89, 26.02], [0.0, 2.45, 25.96], [1.33, 0.35, 25.63], [3.71, 0.34, 25.63]], "relaxed_positions_A": [[0.0, 2.52, 6.78], [2.52, 0.0, 7.1], [0.0, 2.53, 9.16], [5.04, 10.08, 10.06], [2.51, 2.52, 10.06], [2.52, 0.0, 10.94], [0.0, 2.52, 13.03], [2.52, 0.0, 13.38], [0.0, 2.52, 16.69], [2.52, 0.0, 17.05], [0.0, 2.52, 19.13], [5.04, 0.0, 19.93], [2.52, 2.55, 20.02], [2.52, 10.03, 20.79], [5.04, 2.51, 22.78], [2.52, 9.95, 23.21], [0.0, 7.57, 6.78], [2.52, 5.04, 7.1], [0.0, 7.57, 9.16], [5.04, 5.04, 10.06], [2.51, 7.56, 10.06], [2.52, 5.04, 10.94], [0.0, 7.56, 13.03], [2.52, 5.04, 13.38], [0.0, 7.56, 16.69], [2.52, 5.04, 17.05], [0.0, 7.56, 19.13], [5.04, 5.03, 20.13], [2.52, 7.5, 20.0], [2.52, 5.05, 21.03], [0.0, 7.51, 23.25], [2.52, 5.02, 23.6], [1.22, 3.92, 43.65], [3.83, 3.92, 43.64], [2.52, 1.8, 43.16], [0.0, 3.42, 43.3], [1.35, 9.74, 42.81], [3.7, 9.74, 42.8], [2.53, 5.56, 42.51], [0.01, 2.24, 42.54], [2.53, 9.09, 42.57], [0.01, 6.26, 41.95], [2.53, 7.88, 41.89], [0.01, 5.24, 41.05], [2.53, 1.94, 40.86], [0.0, 8.59, 41.12], [1.18, 4.66, 40.64], [3.87, 4.67, 40.63], [2.53, 0.73, 40.18], [0.01, 2.36, 40.11], [1.34, 0.19, 39.78], [3.71, 0.19, 39.78], [1.19, 7.31, 38.98], [3.86, 7.32, 38.98], [2.52, 5.19, 38.6], [0.0, 6.78, 38.54], [1.34, 2.87, 38.12], [3.71, 2.87, 38.12], [2.52, 9.06, 37.81], [0.0, 5.64, 37.79], [2.52, 2.3, 37.73], [0.0, 9.63, 37.13], [2.52, 1.25, 36.85], [0.0, 8.59, 36.24], [2.52, 5.25, 36.18], [0.0, 1.83, 36.17], [1.19, 8.01, 35.86], [3.86, 8.01, 35.85], [2.52, 4.11, 35.43], [0.0, 5.73, 35.36], [1.34, 3.56, 35.0], [3.71, 3.57, 35.0], [1.19, 0.58, 34.19], [3.86, 0.59, 34.19], [2.52, 8.5, 33.83], [0.0, 0.05, 33.75], [1.34, 6.22, 33.33], [3.71, 6.22, 33.34], [2.52, 2.32, 33.02], [0.0, 8.98, 33.01], [2.52, 5.65, 32.95], [0.0, 2.9, 32.34], [2.52, 4.6, 32.06], [0.0, 1.85, 31.46], [2.52, 8.6, 31.4], [0.0, 5.17, 31.38], [1.19, 1.28, 31.07], [3.86, 1.28, 31.07], [2.52, 7.45, 30.63], [0.0, 9.05, 30.58], [1.34, 6.91, 30.2], [3.71, 6.92, 30.2], [1.19, 3.98, 29.37], [3.86, 3.99, 29.36], [2.52, 1.79, 29.1], [0.0, 3.42, 29.0], [1.35, 9.57, 28.55], [3.7, 9.56, 28.55], [2.52, 5.67, 28.06], [0.0, 2.19, 28.36], [2.52, 9.0, 28.13], [0.0, 6.36, 27.37], [2.52, 7.99, 27.2], [0.0, 5.29, 26.49], [2.52, 2.12, 26.68], [0.0, 8.65, 26.62], [1.18, 4.69, 26.15], [3.86, 4.69, 26.15], [2.52, 0.9, 26.03], [0.0, 2.46, 25.99], [1.33, 0.35, 25.66], [3.72, 0.35, 25.66]], "largest_force_eV_per_A": 0.021}, "run_times": ["structure search with the learned potential PET-MAD and D3 (112 atoms): 273 s on 16 vCPUs (AMD EPYC).", "r²SCAN+rVV10 potentials and edges of a bulk crystal in our DFT code, 2 runs (8 to 20 atoms): 6 to 9 s each on 16 vCPUs (AMD EPYC).", "HSE06 band edges of a bulk crystal in our DFT code, 2 runs (8 to 20 atoms): 8 to 14 s each on 16 vCPUs (AMD EPYC).", "r²SCAN+rVV10 relaxation of a slab in our DFT code, 3 runs (32 to 112 atoms): 70 to 262 s each on 16 vCPUs (Intel Xeon).", "r²SCAN+rVV10 single point of a slab in our DFT code, 3 runs (32 to 112 atoms): 16 to 125 s each on 16 vCPUs (Intel Xeon)."]}